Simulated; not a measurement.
{"material": "P4₂/mnm MoO₂(001) on Pnma Sb₂S₃(100)", "family": "metals on semiconductors and insulators", "design": {"substrate": "Sb2S3", "film": "MoO2 P4_2/mnm", "fit": 1}, "method": "One abrupt interface between two stoichiometric slabs in vacuum, at 0 K, with the film strained to the substrate. Indices are on the axes of each space group's standard setting. Each crystal was relaxed beforehand in r²SCAN+rVV10 in VASP. The learned potential PET-MAD ranked its faces and endings, and with D3 chose the arrangement, and but for magnetic metals and some other magnets set the film's thinning and inner displacements and each slab's far face, which DFT holds as they are. r²SCAN+rVV10 in our DFT code (PAW, 480 eV, dipole correction) relaxed up to 6 Å on each side of the interface, and the same atoms of each slab alone, for up to three pairs of endings. The values are those of the pair with the highest work of separation less the cost of its two cuts, which is the potential's less what the bare slabs gain in DFT. Band edges are those of the unstrained bulk crystals in HSE06, plus any spin–orbit shift from r²SCAN in VASP, lined up by the atoms' potentials in each slab's middle, and followed to the interface along any field there.", "check_against_measurements": {"summary": "The barriers were compared with published measurements on 249 pairs, whatever face was measured and with a pair's two barriers related by its measured gap, and were 0.45 eV off for electrons and 0.53 for holes (root mean square), with the largest misses on wide gaps. Their differences between two substrates under one metal beat predicting none, though for electrons only narrowly without the gaps of over 5 eV, but those between two metals on one substrate didn't: they were 0.44 eV off against 0.38, though 70% of those measured at 0.2 eV or more had the right sign. The works were compared with those of 62 pairs, mostly from liquid drops on ceramics or glass and then raised by 28% (the median by which the solid metals' calculated surface energies exceed their liquids' measured surface tensions), and were 0.76 J/m² too high on average, most of all on nitrides, SiC and diamond, and their differences were worse than predicting none (1.04 against 0.54 J/m²). The dipole is unchecked. Where two metals' barriers were calculated to differ by 0.65 eV or more, the measured difference was typically a third of that, so a ranking of metals is the calculation's, and may not hold in real contacts. The 25 electron barriers that were calculated at 0.6 eV or less, with 1.5 eV or more for holes, were 0.5 eV too low on average. About a fifth of the library was added after this comparison: most of its magnets, ordered alloys and semimetals, every crystal of over 24 atoms, and those with Pr, Nd or a noble gas. Eleven electron barriers with those metals, seven of them Cr's, were then 0.77 eV off, or 0.43 without Cr on BN, which was 2.2 eV too low. Three more were stopped unfinished.", "properties": {"electron barrier": {"bar": "missed, with an error in a change of substrate of 0.63 eV, against a bar of 0.40 and 1.31 for predicting no change", "least_change_taken_as_resolved": "0.65 eV"}, "hole barrier": {"bar": "missed, with an error in a change of substrate of 0.80 eV, against a bar of 0.40 and 1.71 for predicting no change", "least_change_taken_as_resolved": "0.8 eV"}}, "failed": {"a barrier's change between two metals on one substrate": "an error of 0.44 eV, against a bar of 0.40 and 0.38 for predicting no change", "work of separation": "an error in a change of 1.04 J/m², against a bar of 0.45 and 0.54 for predicting no change"}}, "known_limit": "Against measurements of liquid metals on crystals with a gap, this method's works of separation did worse than predicting no change. They are those of ideal, clean faces, and can be many times the measured ones, above all on diamond, SiC and nitrides.", "warnings": ["MoO₂ is taken to have no magnetic order, and so has no spin here, whether or not r²SCAN would give it a moment.", "Nothing tests how far the two crystals would react in time, or whether this interface could be grown. Other faces, endings or oxygen contents can give very different values."], "caution": "Some of these results are doubtful; see the notes after them.", "substrate": {"formula": "Sb2S3", "space_group": "Pnma", "lattice_lengths_A": [11.443, 3.839, 11.22], "face": "(100)", "cells_in_the_ending": 1, "outer_planes_before_relaxing": "S, SbS at 0.8 Å, SbS at 1.9 Å, SbS at 2.8 Å", "on_the_relaxed_bare_face": "each element's outermost atom lies at a depth of 0.0 Å for S and 0.7 Å for Sb", "hse06_gap_eV": 1.78, "r2scan_rvv10_gap_without_spin_orbit_coupling_eV": 1.47, "spin_orbit_coupling_included": true, "bare_ionisation_energy_eV": 5.79, "bare_electron_affinity_eV": 4.0}, "film": {"formula": "MoO2", "space_group": "P4_2/mnm", "lattice_lengths_A": [4.912, 4.912, 2.706], "face": "(001)", "cells_in_the_ending": 1, "outer_planes_before_relaxing": "MoO₂, MoO₂ at 1.4 Å, MoO₂ at 2.7 Å", "on_the_relaxed_bare_face": "each element's outermost atom lies at a depth of 0.0 Å for O and 1.2 Å for Mo", "note": "The lattice lengths are the unstrained crystal's, and the bare levels the strained film's.", "bare_work_function_eV": 5.53}, "fit": "5 cells of MoO₂(001) on 3 of Sb₂S₃(100), with [2-10] along [001], in 129.2 Å² and 255 atoms; the film is strained by +4.9% and +2.1% in the plane and −1.9% along its normal", "values": {"electron_barrier_eV": 0.46, "hole_barrier_eV": 1.32, "work_of_separation_J_per_m2": 0.42, "shortest_distance_across_A": 1.99, "interface_dipole_eV": 1.07}, "standard_errors": {}, "definitions": {"electron_barrier_eV": "The substrate's conduction edge less the Fermi level.", "hole_barrier_eV": "The Fermi level less the substrate's valence edge.", "work_of_separation_J_per_m2": "The energy to part the interface into two relaxed slabs, with the film still strained.", "shortest_distance_across_A": "The shortest distance between an atom of the substrate and one of the film.", "interface_dipole_eV": "How far joining raises the film's levels against the substrate's, from where a common vacuum level puts them."}, "search": ["the learned potential PET-MAD, with D3's dispersion, relaxed 32 placings, and has a work of separation of 0.53 J/m² for this one", "Sb₂S₃ ends, before relaxing and in one cell of its face, in S, SbS at 0.8 Å, SbS at 1.9 Å, SbS at 2.8 Å", "MoO₂ ends, before relaxing and in one cell of its face, in MoO₂, MoO₂ at 1.4 Å, MoO₂ at 2.7 Å"], "other_endings": [], "bonding": "shortest distance across 1.99 Å (O–Sb, the film's atom first); contacts within 1.17 times their covalent radii and 0.7 Å of both atoms' shortest: O–Sb 0.8 per nm² at 1.99 Å, Mo–S 3.1 per nm² at 2.38–2.74 Å, Mo–Sb 0.8 per nm² at 3.17 Å", "structure": {"cell_A": [[0.0, 11.22, 0.0], [-11.517, 0.0, 0.0], [0.0, 0.0, 48.0]], "symbols": "S Sb S S Sb Sb S S Sb S S Sb S S Sb Sb S S Sb S S Sb S S Sb Sb S S Sb S S Sb S S Sb Sb S S Sb S S Sb S S Sb Sb S S Sb S S Sb S S Sb Sb S S Sb S S Sb S S Sb Sb S S Sb S S Sb S S Sb Sb S S Sb S S Sb S S Sb Sb S S Sb S S Sb S S Sb Sb S S Sb S S Sb S S Sb Sb S S Sb S S Sb S S Sb Sb S S Sb S Mo O O Mo O O Mo O O Mo O O Mo O O Mo O O Mo O O Mo O O Mo O O Mo O O Mo O O Mo O O Mo O O Mo O O Mo O O Mo O O Mo O O Mo O O Mo O O Mo O O Mo O O Mo O O Mo O O Mo O O Mo O O Mo O O Mo O O Mo O O Mo O O Mo O O Mo O O Mo O O Mo O O Mo O O Mo O O Mo O O Mo O O Mo O O Mo O O Mo O O Mo O O Mo O O Mo O O Mo O O Mo O O", "substrate_atoms": 120, "positions_from_the_learned_potential_A": [[-6.73, 2.08, 6.77], [-4.81, 0.43, 7.46], [-4.81, 4.95, 7.51], [-6.72, 9.77, 8.58], [-6.73, 3.83, 8.7], [-4.8, 7.6, 9.45], [-4.8, 1.31, 9.73], [-6.72, 6.25, 10.48], [-6.73, 10.8, 10.82], [-4.8, 9.02, 11.5], [-6.72, 3.47, 12.5], [-4.8, 5.22, 13.15], [-4.8, 0.68, 13.42], [-6.72, 6.98, 14.27], [-6.72, 1.95, 14.52], [-4.8, 9.27, 15.17], [-4.8, 4.24, 15.42], [-6.72, 10.54, 16.26], [-6.72, 6.0, 16.54], [-4.8, 7.75, 17.19], [-6.72, 2.14, 18.22], [-4.8, 0.39, 18.87], [-4.8, 4.93, 19.14], [-6.72, 9.85, 19.99], [-6.72, 3.66, 20.24], [-4.8, 7.56, 20.89], [-4.8, 1.37, 21.14], [-6.72, 6.29, 21.99], [-6.72, 10.83, 22.26], [-4.8, 9.08, 22.91], [-6.79, 3.48, 23.92], [-4.87, 5.4, 24.56], [-4.81, 0.78, 24.93], [-6.57, 6.85, 25.74], [-6.68, 2.24, 26.05], [-4.76, 9.88, 26.66], [-4.77, 4.0, 26.68], [-6.82, 10.64, 27.79], [-6.26, 6.41, 28.69], [-4.42, 8.22, 28.68], [-2.89, 2.08, 6.77], [-0.97, 0.43, 7.46], [-0.97, 4.95, 7.51], [-2.88, 9.77, 8.58], [-2.89, 3.83, 8.7], [-0.96, 7.6, 9.45], [-0.96, 1.31, 9.73], [-2.88, 6.25, 10.48], [-2.89, 10.8, 10.82], [-0.97, 9.02, 11.5], [-2.88, 3.47, 12.5], [-0.96, 5.22, 13.15], [-0.96, 0.68, 13.42], [-2.88, 6.98, 14.27], [-2.88, 1.95, 14.52], [-0.96, 9.27, 15.17], [-0.96, 4.24, 15.42], [-2.88, 10.54, 16.26], [-2.88, 6.0, 16.54], [-0.96, 7.75, 17.19], [-2.88, 2.14, 18.22], [-0.96, 0.39, 18.87], [-0.96, 4.93, 19.14], [-2.88, 9.85, 19.99], [-2.88, 3.66, 20.24], [-0.96, 7.56, 20.89], [-0.96, 1.37, 21.14], [-2.88, 6.29, 21.99], [-2.88, 10.83, 22.26], [-0.96, 9.08, 22.91], [-2.72, 3.39, 23.84], [-0.91, 5.18, 24.49], [-0.88, 0.43, 25.16], [-2.89, 6.99, 25.55], [-2.99, 2.22, 25.96], [-1.04, 9.92, 26.87], [-1.02, 4.23, 26.87], [-3.2, 11.14, 28.25], [-2.91, 6.08, 27.79], [-1.0, 7.24, 28.86], [-10.57, 2.08, 6.77], [-8.65, 0.43, 7.46], [-8.65, 4.95, 7.51], [-10.56, 9.77, 8.58], [-10.56, 3.83, 8.7], [-8.64, 7.6, 9.45], [-8.64, 1.31, 9.73], [-10.56, 6.25, 10.48], [-10.57, 10.8, 10.82], [-8.64, 9.02, 11.5], [-10.56, 3.47, 12.5], [-8.64, 5.22, 13.15], [-8.64, 0.68, 13.42], [-10.56, 6.98, 14.27], [-10.56, 1.95, 14.52], [-8.64, 9.27, 15.17], [-8.64, 4.24, 15.42], [-10.56, 10.54, 16.26], [-10.56, 6.0, 16.54], [-8.64, 7.75, 17.19], [-10.56, 2.14, 18.22], [-8.64, 0.39, 18.87], [-8.64, 4.93, 19.14], [-10.56, 9.85, 19.99], [-10.56, 3.66, 20.24], [-8.64, 7.56, 20.89], [-8.64, 1.37, 21.14], [-10.56, 6.29, 21.99], [-10.56, 10.83, 22.26], [-8.64, 9.08, 22.91], [-10.59, 3.38, 24.0], [-8.51, 5.37, 24.7], [-8.7, 0.71, 24.94], [-10.61, 6.94, 25.79], [-10.48, 2.12, 26.1], [-8.6, 9.74, 26.3], [-8.6, 4.1, 26.83], [-10.38, 10.4, 27.94], [-10.61, 5.76, 27.9], [-8.44, 7.51, 28.36], [-6.17, 3.26, 40.99], [-1.01, 1.59, 41.23], [-4.41, 2.7, 41.23], [-2.71, 2.14, 39.87], [-3.37, 0.27, 39.87], [-2.06, 4.01, 39.87], [-6.17, 3.26, 38.56], [-1.2, 1.64, 38.6], [-4.23, 2.64, 38.59], [-2.71, 2.14, 37.39], [-3.37, 0.24, 37.21], [-2.06, 4.04, 37.22], [-6.17, 3.26, 35.84], [-1.2, 1.65, 35.84], [-4.23, 2.64, 35.84], [-2.72, 2.15, 34.47], [-3.35, 0.27, 34.53], [-2.08, 4.03, 34.53], [-6.32, 3.32, 33.23], [-1.17, 1.65, 33.12], [-4.26, 2.63, 33.17], [-2.77, 2.12, 32.06], [-3.29, 0.25, 31.82], [-2.08, 3.97, 31.84], [-5.69, 3.09, 30.73], [-11.31, 1.57, 29.5], [-4.0, 2.55, 30.44], [-1.56, 5.51, 40.99], [-7.92, 3.83, 41.23], [-11.32, 4.94, 41.23], [-9.62, 4.39, 39.87], [-10.28, 2.52, 39.87], [-8.97, 6.25, 39.87], [-1.56, 5.51, 38.56], [-8.11, 3.88, 38.6], [-11.14, 4.89, 38.59], [-9.62, 4.38, 37.39], [-10.28, 2.49, 37.21], [-8.97, 6.28, 37.22], [-1.56, 5.51, 35.84], [-8.11, 3.89, 35.84], [-11.14, 4.88, 35.84], [-9.65, 4.4, 34.45], [-10.29, 2.51, 34.52], [-8.97, 6.28, 34.51], [-1.65, 5.53, 33.22], [-8.16, 3.92, 33.09], [-11.22, 4.89, 33.23], [-9.87, 4.46, 31.98], [-10.13, 2.48, 31.8], [-9.02, 6.23, 31.73], [-1.63, 5.57, 30.75], [-6.75, 3.42, 29.43], [-11.32, 4.89, 30.69], [-3.87, 10.0, 40.99], [-10.22, 8.32, 41.23], [-2.11, 9.43, 41.23], [-0.41, 8.87, 39.87], [-1.06, 7.01, 39.87], [-11.27, 10.74, 39.87], [-3.87, 9.99, 38.56], [-10.42, 8.37, 38.6], [-1.92, 9.37, 38.59], [-0.41, 8.87, 37.39], [-1.07, 6.97, 37.21], [-11.27, 10.77, 37.22], [-3.86, 10.0, 35.84], [-10.41, 8.38, 35.84], [-1.93, 9.37, 35.84], [-0.4, 8.87, 34.41], [-1.08, 6.99, 34.52], [-11.29, 10.78, 34.5], [-3.82, 9.99, 33.27], [-10.42, 8.38, 33.19], [-1.93, 9.4, 33.22], [-0.45, 8.91, 31.93], [-1.11, 7.04, 31.91], [-11.19, 10.83, 31.76], [-3.82, 9.91, 30.52], [-10.41, 8.42, 30.66], [-2.03, 9.41, 30.67], [-10.78, 1.02, 40.99], [-5.62, 10.57, 41.23], [-9.02, 0.46, 41.23], [-7.32, 11.12, 39.87], [-7.97, 9.25, 39.87], [-6.67, 1.76, 39.87], [-10.78, 1.02, 38.56], [-5.81, 10.61, 38.6], [-8.83, 0.4, 38.59], [-7.32, 11.12, 37.39], [-7.98, 9.22, 37.21], [-6.66, 1.8, 37.22], [-10.77, 1.02, 35.84], [-5.81, 10.62, 35.84], [-8.84, 0.39, 35.84], [-7.31, 11.11, 34.39], [-7.95, 9.21, 34.5], [-6.72, 1.8, 34.51], [-10.75, 1.02, 33.23], [-5.74, 10.61, 33.21], [-8.81, 0.38, 33.14], [-7.15, 11.07, 31.9], [-7.93, 9.23, 31.8], [-6.6, 1.79, 31.83], [-10.25, 0.92, 30.67], [-5.58, 10.58, 30.67], [-8.54, 0.39, 30.39], [-8.47, 7.75, 40.99], [-3.31, 6.08, 41.23], [-6.72, 7.19, 41.23], [-5.02, 6.63, 39.87], [-5.67, 4.76, 39.87], [-4.36, 8.49, 39.87], [-8.47, 7.75, 38.56], [-3.51, 6.13, 38.6], [-6.53, 7.13, 38.59], [-5.02, 6.63, 37.39], [-5.67, 4.73, 37.21], [-4.36, 8.53, 37.22], [-8.47, 7.75, 35.84], [-3.5, 6.14, 35.84], [-6.53, 7.13, 35.84], [-5.04, 6.63, 34.42], [-5.73, 4.76, 34.52], [-4.36, 8.51, 34.52], [-8.46, 7.73, 33.2], [-3.52, 6.12, 33.21], [-6.55, 7.11, 33.16], [-5.0, 6.65, 31.94], [-5.64, 4.68, 31.81], [-4.33, 8.51, 31.9], [-8.7, 7.86, 30.74], [-3.47, 6.06, 30.67], [-6.56, 7.05, 30.58]], "relaxed_positions_A": [[-6.73, 2.08, 6.77], [-4.81, 0.43, 7.46], [-4.81, 4.95, 7.51], [-6.72, 9.77, 8.58], [-6.73, 3.83, 8.7], [-4.8, 7.6, 9.45], [-4.8, 1.31, 9.73], [-6.72, 6.25, 10.48], [-6.73, 10.8, 10.82], [-4.8, 9.02, 11.5], [-6.72, 3.47, 12.5], [-4.8, 5.22, 13.15], [-4.8, 0.68, 13.42], [-6.72, 6.98, 14.27], [-6.72, 1.95, 14.52], [-4.8, 9.27, 15.17], [-4.8, 4.24, 15.42], [-6.72, 10.54, 16.26], [-6.72, 6.0, 16.54], [-4.8, 7.75, 17.19], [-6.72, 2.14, 18.22], [-4.8, 0.39, 18.87], [-4.8, 4.93, 19.14], [-6.72, 9.85, 19.99], [-6.72, 3.66, 20.24], [-4.8, 7.56, 20.89], [-4.8, 1.37, 21.14], [-6.72, 6.29, 21.99], [-6.72, 10.83, 22.26], [-4.8, 9.08, 22.91], [-6.78, 3.49, 23.89], [-4.82, 5.42, 24.59], [-4.77, 0.76, 24.92], [-6.56, 6.83, 25.76], [-6.66, 2.26, 26.02], [-4.76, 9.83, 26.68], [-4.75, 4.01, 26.68], [-6.78, 10.67, 27.81], [-6.27, 6.41, 28.8], [-4.44, 8.2, 28.73], [-2.89, 2.08, 6.77], [-0.97, 0.43, 7.46], [-0.97, 4.95, 7.51], [-2.88, 9.77, 8.58], [-2.89, 3.83, 8.7], [-0.96, 7.6, 9.45], [-0.96, 1.31, 9.73], [-2.88, 6.25, 10.48], [-2.89, 10.8, 10.82], [-0.97, 9.02, 11.5], [-2.88, 3.47, 12.5], [-0.96, 5.22, 13.15], [-0.96, 0.68, 13.42], [-2.88, 6.98, 14.27], [-2.88, 1.95, 14.52], [-0.96, 9.27, 15.17], [-0.96, 4.24, 15.42], [-2.88, 10.54, 16.26], [-2.88, 6.0, 16.54], [-0.96, 7.75, 17.19], [-2.88, 2.14, 18.22], [-0.96, 0.39, 18.87], [-0.96, 4.93, 19.14], [-2.88, 9.85, 19.99], [-2.88, 3.66, 20.24], [-0.96, 7.56, 20.89], [-0.96, 1.37, 21.14], [-2.88, 6.29, 21.99], [-2.88, 10.83, 22.26], [-0.96, 9.08, 22.91], [-2.69, 3.42, 23.83], [-0.87, 5.18, 24.52], [-0.87, 0.46, 25.11], [-2.88, 6.97, 25.58], [-2.97, 2.21, 25.93], [-1.05, 9.89, 26.81], [-0.97, 4.24, 26.89], [-3.11, 11.08, 28.2], [-2.87, 6.09, 27.89], [-0.99, 7.31, 28.9], [-10.57, 2.08, 6.77], [-8.65, 0.43, 7.46], [-8.65, 4.95, 7.51], [-10.56, 9.77, 8.58], [-10.56, 3.83, 8.7], [-8.64, 7.6, 9.45], [-8.64, 1.31, 9.73], [-10.56, 6.25, 10.48], [-10.57, 10.8, 10.82], [-8.64, 9.02, 11.5], [-10.56, 3.47, 12.5], [-8.64, 5.22, 13.15], [-8.64, 0.68, 13.42], [-10.56, 6.98, 14.27], [-10.56, 1.95, 14.52], [-8.64, 9.27, 15.17], [-8.64, 4.24, 15.42], [-10.56, 10.54, 16.26], [-10.56, 6.0, 16.54], [-8.64, 7.75, 17.19], [-10.56, 2.14, 18.22], [-8.64, 0.39, 18.87], [-8.64, 4.93, 19.14], [-10.56, 9.85, 19.99], [-10.56, 3.66, 20.24], [-8.64, 7.56, 20.89], [-8.64, 1.37, 21.14], [-10.56, 6.29, 21.99], [-10.56, 10.83, 22.26], [-8.64, 9.08, 22.91], [-10.57, 3.38, 24.0], [-8.47, 5.39, 24.73], [-8.68, 0.69, 24.92], [-10.57, 6.95, 25.8], [-10.46, 2.11, 26.09], [-8.55, 9.76, 26.31], [-8.59, 4.1, 26.85], [-10.39, 10.41, 27.88], [-10.62, 5.8, 27.95], [-8.4, 7.58, 28.42], [-6.21, 3.29, 41.03], [-1.05, 1.62, 41.27], [-4.45, 2.73, 41.26], [-2.75, 2.17, 39.9], [-3.4, 0.3, 39.91], [-2.1, 4.03, 39.91], [-6.21, 3.29, 38.6], [-1.24, 1.66, 38.63], [-4.26, 2.67, 38.63], [-2.75, 2.17, 37.42], [-3.41, 0.27, 37.25], [-2.1, 4.07, 37.25], [-6.2, 3.29, 35.87], [-1.24, 1.67, 35.87], [-4.27, 2.66, 35.87], [-2.75, 2.16, 34.53], [-3.39, 0.29, 34.56], [-2.11, 4.05, 34.57], [-6.36, 3.34, 33.35], [-1.19, 1.67, 33.2], [-4.28, 2.66, 33.22], [-2.78, 2.14, 32.11], [-3.3, 0.28, 31.9], [-2.1, 3.99, 31.92], [-5.64, 3.08, 30.82], [-11.21, 1.5, 29.5], [-3.96, 2.57, 30.45], [-1.6, 5.53, 41.03], [-7.96, 3.86, 41.27], [-11.36, 4.97, 41.26], [-9.66, 4.41, 39.9], [-10.31, 2.54, 39.91], [-9.01, 6.28, 39.91], [-1.6, 5.53, 38.6], [-8.15, 3.91, 38.63], [-11.17, 4.91, 38.63], [-9.66, 4.41, 37.42], [-10.32, 2.51, 37.25], [-9.01, 6.31, 37.25], [-1.6, 5.54, 35.87], [-8.15, 3.92, 35.87], [-11.18, 4.91, 35.87], [-9.68, 4.43, 34.51], [-10.32, 2.55, 34.57], [-9.0, 6.3, 34.55], [-1.68, 5.55, 33.32], [-8.17, 3.95, 33.14], [-11.24, 4.92, 33.29], [-9.88, 4.48, 32.04], [-10.14, 2.5, 31.84], [-9.1, 6.27, 31.79], [-1.65, 5.58, 30.76], [-6.64, 3.43, 29.48], [-11.37, 4.91, 30.75], [-3.9, 10.02, 41.03], [-10.26, 8.35, 41.27], [-2.15, 9.46, 41.26], [-0.45, 8.9, 39.9], [-1.1, 7.03, 39.91], [-11.31, 10.76, 39.91], [-3.9, 10.02, 38.6], [-10.46, 8.4, 38.63], [-1.96, 9.4, 38.63], [-0.45, 8.9, 37.42], [-1.11, 7.0, 37.25], [-11.31, 10.8, 37.25], [-3.9, 10.02, 35.87], [-10.45, 8.41, 35.87], [-1.97, 9.4, 35.87], [-0.44, 8.89, 34.47], [-1.11, 7.03, 34.56], [-11.32, 10.79, 34.54], [-3.86, 10.02, 33.3], [-10.42, 8.4, 33.24], [-1.96, 9.42, 33.27], [-0.49, 8.91, 31.99], [-1.13, 7.04, 31.96], [-11.22, 10.86, 31.8], [-3.84, 9.91, 30.56], [-10.45, 8.45, 30.7], [-2.06, 9.39, 30.74], [-10.81, 1.05, 41.03], [-5.66, 10.59, 41.27], [-9.06, 0.48, 41.26], [-7.36, 11.14, 39.9], [-8.01, 9.28, 39.91], [-6.7, 1.79, 39.91], [-10.81, 1.04, 38.6], [-5.85, 10.64, 38.63], [-8.87, 0.42, 38.63], [-7.36, 11.14, 37.42], [-8.02, 9.25, 37.25], [-6.7, 1.82, 37.25], [-10.81, 1.05, 35.87], [-5.85, 10.65, 35.87], [-8.88, 0.42, 35.87], [-7.35, 11.13, 34.45], [-8.01, 9.24, 34.54], [-6.77, 1.81, 34.55], [-10.81, 1.05, 33.36], [-5.77, 10.62, 33.26], [-8.85, 0.41, 33.16], [-7.2, 11.07, 31.96], [-7.94, 9.24, 31.85], [-6.61, 1.81, 31.86], [-10.22, 0.91, 30.76], [-5.58, 10.58, 30.71], [-8.54, 0.36, 30.39], [-8.51, 7.78, 41.03], [-3.35, 6.1, 41.27], [-6.76, 7.21, 41.26], [-5.06, 6.66, 39.9], [-5.71, 4.79, 39.91], [-4.4, 8.52, 39.91], [-8.51, 7.78, 38.6], [-3.55, 6.15, 38.63], [-6.57, 7.16, 38.63], [-5.06, 6.65, 37.42], [-5.71, 4.76, 37.25], [-4.4, 8.55, 37.25], [-8.51, 7.78, 35.87], [-3.54, 6.16, 35.87], [-6.57, 7.15, 35.87], [-5.06, 6.68, 34.49], [-5.76, 4.79, 34.56], [-4.4, 8.53, 34.57], [-8.5, 7.77, 33.28], [-3.53, 6.15, 33.27], [-6.58, 7.15, 33.23], [-5.02, 6.7, 32.02], [-5.65, 4.68, 31.85], [-4.36, 8.52, 31.97], [-8.74, 7.88, 30.76], [-3.47, 6.08, 30.75], [-6.57, 7.06, 30.66]], "largest_force_eV_per_A": 0.047}, "notes_on_the_results": {"warnings": ["The joined cell has rearranged, moving an atom of O in MoO₂ by 1.9 Å, and another search could end elsewhere.", "Alone, the slab of MoO₂ has rearranged, moving an atom of O by 1.7 Å. Its bare levels are that slab's, and the work is measured against it."]}, "run_times": ["structure search with the learned potential PET-MAD and D3 (255 atoms): 1,133 s on 16 vCPUs (AMD EPYC).", "r²SCAN+rVV10 potentials and edges of a bulk crystal in our DFT code (20 atoms): 6 s on 16 vCPUs (AMD EPYC).", "HSE06 band edges of a bulk crystal in our DFT code (20 atoms): 18 s on 16 vCPUs (AMD EPYC).", "r²SCAN+rVV10 relaxation of a slab in our DFT code, 3 runs (120 to 255 atoms): 133 to 1,132 s each on 16 vCPUs (AMD EPYC).", "r²SCAN+rVV10 single point of a slab in our DFT code (255 atoms): 683 s on 60 vCPUs (Intel Xeon).", "r²SCAN+rVV10 single point of a slab in our DFT code, 2 runs (120 to 135 atoms): 179 to 192 s each on 16 vCPUs (AMD EPYC)."]}